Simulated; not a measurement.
{"formula": "Y2Se2S", "space_group": "Cmcm", "property": "band gap", "method": {"name": "HSE06, without phonons or spin–orbit coupling, but for the values that name the coupling", "program": "dft", "known_error": "In our tests on 150 semiconductors to which it gave 1 to 4 eV, HSE06 missed the measured gap by 0.3 eV on average, and was up to about 1 eV too narrow in ionic ones."}, "notes": ["HSE06's band edges were sought on its k-mesh, at points where the ground state's bands lie at or near their edges, and where its own levels pointed to a narrower gap. So a place that symmetry doesn't fix is usually taken from those bands, and is only rough.", "Coordinates of k are in the reciprocal axes of the conventional cell."], "values": {"band_gap_eV": 1.3, "gap_type": "indirect", "valence_top_at": "Γ", "conduction_bottom_at": "zone-boundary point k = (0, 1, 0)", "least_direct_gap_eV": 1.82, "least_direct_gap_at": "near k = (0, 0.67, 0)", "band_gap_with_spin_orbit_eV": 1.27}, "structure": {"cell": {"a": 3.969, "b": 13.076, "c": 9.535}, "sites": [["Y", "4a", 0, 0, 0], ["Y", "4c", 0, 0.2622, 0.25], ["Se", "8f", 0, 0.3521, 0.5669], ["S", "4c", 0, 0.9044, 0.25]], "relaxed_in": "r²SCAN", "starting_structure": "a guess, made by putting other elements into another crystal's structure, and relaxing or resizing it with learned potentials"}, "ground_state": {"method": "r²SCAN", "program": "dft", "energy_above_hull_meV_per_atom": 13, "band_gap_eV": 0.91, "magnetic_order": "none"}, "notes_on_the_results": {"notes": ["The gap with spin–orbit coupling is HSE06's, less the 0.03 eV that the coupling takes from the gap in r²SCAN on this structure."]}, "run_times": {"this_property": ["HSE06 single point with band energies (10 atoms, 81 k-points, bands at 3 k-points): 41 s on 16 vCPUs (AMD EPYC).", "r²SCAN+SOC single point with band energies (10 atoms, 81 k-points, with a search for the band edges over many further k-points): 11 s on 16 vCPUs (AMD EPYC).", "Together these used 14 vCPU-minutes.", "Of these, the runs added for a study of the band edges with spin–orbit coupling (methods run: r²SCAN+SOC) used 2.9 vCPU-minutes.", "A calculation may also rest on runs that weren't added for it."]}}